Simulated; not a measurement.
{"property": "how strain changes a point defect's energies", "host": "α-Al2O3", "formula": "Al2O3", "defect": "N on a site of O", "symbol": "N_O", "method": "Plane-wave PAW DFT, in a supercell of 190 sites with one k-point away from Γ, Gaussian smearing of 0.01 eV and no symmetry, at 0 K and without vibrations, dispersion or spin–orbit coupling. Each charge starts from its own lowest site, structure and spin, which a search of many sites, rebonded shapes and random moves had found in r²SCAN and HSE06, without strain and with an older build. HSE06 relaxed the atoms to 0.005 eV/Å without strain, and to 0.01 at each strain of the series. DD-r²SCAN and r²SCAN each moved the atoms again, without strain. Each method has its own lattice and elastic constants, and its cutoff's middle is 510 eV in HSE06, 570 eV in DD-r²SCAN and 570 eV in r²SCAN. DD-r²SCAN is a dielectric-dependent global hybrid on r²SCAN, whose 32.2% of exact exchange is the inverse of r²SCAN's optical permittivity. G₀W₀ gives only the slope of the host's gap, on r²SCAN's orbitals and lattice and among 4×4×4 k-points. Each relaxed cell was searched for lower electronic states, with an open shell's net spin held. A strained one starts from the unstrained structure and magnetic order, so another form may come lower under strain. Dipoles come from the stress less the perfect supercell's, averaged over the defect's own symmetry. Charged formation energies have Kumagai and Oba's correction, with r²SCAN's static permittivity and its slope in the strain. Their dipoles take the band edge's own slope, in place of the program's estimated offset.", "known_error": "Against measurements, and as a share of their mean size, HSE06 missed the volumes of 12 dopants in Si, Ge, GaAs and diamond by 20% on average, the pressure shifts of 16 levels in Si, Ge, GaAs and InP by 19%, and the traceless dipoles of 6 defects in Si and diamond by 26%, with every clear sign right. Most of those levels' shifts are largely the band's own. No other host was checked, and so no oxide or nitride.", "definitions": "Strain and stress are positive in tension. The conventional cell's a lies along x and its b in the plane of x and y, and tensors are listed as xx, yy, zz, yz, xz and xy. The elastic dipole is minus the formation energy's slope in the strain, with the atoms' chemical potentials fixed. The relaxation volume is that energy's slope in the pressure, where 1 Å³ is 6.24 meV/GPa. It's the crystal's change of volume at a fixed number of sites. An atom's listed neighbours are only its nearest, and may leave out bonds that are over about a tenth longer. A charged defect's values depend on where its electrons go, and have the Fermi level tied to the valence band's top unless they name the conduction band. Where a strain splits either edge, dipoles and slopes take its mean, while the series takes the highest valence state and the lowest conduction one. Under biaxial strain the crystal is a film on the named plane with a free face, and under uniaxial stress a bar along the named direction with free sides, both by linear elasticity. Slopes are for the printed orientation under each equivalent plane or direction. The series takes at each sign the one that lowers the energy most, as if the defect could turn. Each charge is oriented and turned by itself, so the difference of two charges' printed slopes needn't be a level's. The values hold only for the printed form and its copies under the host's symmetry. Any form on an unlike site or along an unlike bond wasn't strained, though it can lie close in energy and have slopes of the other sign.", "notes": ["At the charge +1: Another spin lay close in the search, so the spin is uncertain.", "By the search it can also take the charge +2, +3 and +4, at which it wasn't strained.", "All the methods share a supercell and k-point that needn't have the host's symmetry. Where an unpaired electron has nearly equal orbitals to choose from, that can pick one or turn the dipole."], "host_crystal": {"space_group": "R-3c", "a_b_c_Å": {"HSE06": [4.753, 4.753, 12.98], "DD-r²SCAN": [4.719, 4.719, 12.89], "r²SCAN": [4.759, 4.759, 12.996]}, "volume_per_atom_Å3": {"HSE06": 8.46, "DD-r²SCAN": 8.29, "r²SCAN": 8.5}, "bulk_modulus_GPa": {"HSE06": 258, "DD-r²SCAN": 277, "r²SCAN": 255}, "elastic_constants_in_HSE06_GPa": {"C11": 500, "C12": 166, "C13": 121, "C14": 21, "C24": -21, "C33": 503, "C44": 150, "C56": 21, "C66": 167}, "band_gap_eV": {"HSE06": 8.17, "DD-r²SCAN": 10.51, "r²SCAN": 7.15}, "gap_under_pressure_meV_per_GPa": {"HSE06": 51.3, "DD-r²SCAN": 50.2, "r²SCAN": 49.6, "G₀W₀": 56.8}, "dipole_to_add_per_unit_charge_for_the_conduction_band_in_HSE06_eV": [17.6, 17.6, 5.3, 0.0, 0.0, 0.0]}, "states": [{"charge": 1, "net_spin_μB": 0, "structure_in_HSE06": {"point_group_within_0.1_Å": "1", "in_words": "One N has 1 O at 1.61 Å and 3 Al at 1.92 to 1.97 Å, and lies 0.38 Å from a site of O, which in the perfect crystal has 4 neighbours at a mean 1.91 Å. The host's other largest moves are O by 0.78 Å.", "nearest_atoms_Å": ["N 0.00 0.00 0.00", "O 0.97 0.09 -1.27", "Al 0.58 1.42 1.16", "Al 0.41 -1.63 -1.01", "Al -1.86 0.00 -0.63"]}, "Bader_charges_and_volumes_in_HSE06": "N -1.38 e and 11.6 Å³; the perfect host's Al +2.59 e and 3.1 Å³; the perfect host's O -1.72 e and 12.0 Å³", "elastic_dipole_eV": {"HSE06": [3.9, 6.6, 7.2, 1.2, 5.7, -0.3], "DD-r²SCAN": [4.1, 6.9, 7.3, 1.4, 6.1, -0.3], "r²SCAN": [4.2, 6.6, 7.5, 1.2, 5.8, -0.3]}, "relaxation_volume_Å3": {"HSE06": 3.7, "DD-r²SCAN": 3.6, "r²SCAN": 3.9}, "relaxation_volume_with_the_Fermi_level_at_the_conduction_band_Å3": {"HSE06": 11.9, "DD-r²SCAN": 11.6, "r²SCAN": 11.8}, "slopes_of_the_formation_energy": {"meV_per_%_of_biaxial_strain": {"(0 0 1)": {"HSE06": -70, "DD-r²SCAN": -75, "r²SCAN": -72}}, "meV_per_%_of_strain_under_uniaxial_stress": {"[1 0 0]": {"HSE06": -5, "DD-r²SCAN": -6, "r²SCAN": -8}, "[0 1 0]": {"HSE06": -47, "DD-r²SCAN": -51, "r²SCAN": -47}, "[1 1 0]": {"HSE06": -21, "DD-r²SCAN": -24, "r²SCAN": -22}}}}, {"charge": 0, "net_spin_μB": 1, "structure_in_HSE06": {"point_group_within_0.04_Å": "2", "in_words": "One N has 4 Al at 1.89 to 2.02 Å, and lies on a site of O, which in the perfect crystal has 4 neighbours at a mean 1.91 Å. The largest moments, in μB, are 0.70 on N.", "nearest_atoms_Å": ["N 0.00 0.00 0.00", "Al -0.75 -1.49 -0.88", "Al 1.67 -0.10 0.89", "Al -0.81 1.29 -1.32", "Al -0.71 1.35 1.32"]}, "Bader_charges_and_volumes_in_HSE06": "N -1.72 e and 13.0 Å³", "elastic_dipole_eV": {"HSE06": [3.3, 4.5, 3.5, 1.6, 2.8, -1.0], "DD-r²SCAN": [3.6, 4.9, 3.9, 1.8, 3.0, -1.1], "r²SCAN": [3.3, 4.4, 3.4, 1.6, 2.8, -1.0]}, "relaxation_volume_Å3": {"HSE06": 2.3, "DD-r²SCAN": 2.4, "r²SCAN": 2.3}, "slopes_of_the_formation_energy": {"meV_per_%_of_biaxial_strain": {"(0 0 1)": {"HSE06": -61, "DD-r²SCAN": -65, "r²SCAN": -61}}, "meV_per_%_of_strain_under_uniaxial_stress": {"[1 0 0], [1 1 0]": {"HSE06": -11, "DD-r²SCAN": -11, "r²SCAN": -11}, "[0 1 0]": {"HSE06": -43, "DD-r²SCAN": -46, "r²SCAN": -42}}}}, {"charge": -1, "net_spin_μB": 0, "structure_in_HSE06": {"point_group_within_0.1_Å": "2", "in_words": "One N has 4 Al at 1.81 to 1.89 Å, and lies on a site of O, which in the perfect crystal has 4 neighbours at a mean 1.91 Å.", "nearest_atoms_Å": ["N 0.00 0.00 0.00", "Al 0.70 1.47 0.80", "Al -1.63 0.13 -0.80", "Al 0.68 -1.20 -1.29", "Al 0.70 -1.19 1.29"]}, "Bader_charges_and_volumes_in_HSE06": "N -2.42 e and 13.9 Å³", "elastic_dipole_eV": {"HSE06": [8.8, 7.9, -0.5, 0.3, 0.5, 0.8], "DD-r²SCAN": [9.3, 8.4, -0.3, 0.3, 0.6, 0.8], "r²SCAN": [8.7, 7.8, -0.7, 0.3, 0.5, 0.8]}, "relaxation_volume_Å3": {"HSE06": 3.2, "DD-r²SCAN": 3.2, "r²SCAN": 3.2}, "relaxation_volume_with_the_Fermi_level_at_the_conduction_band_Å3": {"HSE06": -5.0, "DD-r²SCAN": -4.8, "r²SCAN": -4.8}, "slopes_of_the_formation_energy": {"meV_per_%_of_biaxial_strain": {"(0 0 1)": {"HSE06": -170, "DD-r²SCAN": -178, "r²SCAN": -168}}, "meV_per_%_of_strain_under_uniaxial_stress": {"[1 0 0], [1 1 0]": {"HSE06": -65, "DD-r²SCAN": -68, "r²SCAN": -65}, "[0 1 0]": {"HSE06": -49, "DD-r²SCAN": -52, "r²SCAN": -49}}}}], "levels": [{"transition": "(+1/0)", "above_the_valence_band_eV": {"HSE06": 1.27, "DD-r²SCAN": 1.99, "r²SCAN": 0.32}, "growth_of_its_distance_from_the_valence_band_meV_per_GPa": {"HSE06": -9, "DD-r²SCAN": -7, "r²SCAN": -10}, "growth_of_its_distance_from_the_conduction_band_meV_per_GPa": {"HSE06": 60, "DD-r²SCAN": 58, "r²SCAN": 59}}, {"transition": "(0/-1)", "above_the_valence_band_eV": {"HSE06": 2.94, "DD-r²SCAN": 4.16, "r²SCAN": 2.22}, "growth_of_its_distance_from_the_valence_band_meV_per_GPa": {"HSE06": 6, "DD-r²SCAN": 5, "r²SCAN": 5}, "growth_of_its_distance_from_the_conduction_band_meV_per_GPa": {"HSE06": 46, "DD-r²SCAN": 45, "r²SCAN": 44}}], "agreement_of_the_methods": "Each of the defect's volumes and slopes has 3 methods. Of the 18 that aren't close to zero, they agree on every sign, and their range is a median 6% of the largest size. They agree on the order of the charges' volumes. With r²SCAN in a supercell of 380 sites with its own shape and k-point, the relaxation volume of the charge +1 is 3.8 Å³ against 3.9, which differs by 0% of the host's volume per atom. Its dipole's components change by up to 0.1 eV and its principal values by 0.1, of at most 12.0. With r²SCAN in a supercell of 380 sites with its own shape and k-point, the relaxation volume of the charge 0 is 2.3 Å³ against 2.3, which differs by 0% of the host's volume per atom. Its dipole's components change by up to 0.0 eV and its principal values by 0.0, of at most 6.3. With r²SCAN in a supercell of 380 sites with its own shape and k-point, the relaxation volume of the charge -1 is 3.2 Å³ against 3.2, which differs by 0% of the host's volume per atom. Its dipole's components change by up to 0.0 eV and its principal values by 0.0, of at most 9.2.", "series_in_HSE06": {"hydrostatic_pressure": {"volume_change_%": [-1.5, 0.0, 1.5], "pressure_GPa": [3.99, 0.0, -3.74], "band_gap_eV": [8.369, 8.17, 7.973], "charge_+1": {"change_in_formation_energy_meV": [88, 0, -90], "the_same_at_the_conduction_band_meV": [287, 0, -287], "mean_distance_from_N_to_its_1_nearest_O_Å": [1.603, 1.606, 1.607]}, "charge_0": {"change_in_formation_energy_meV": [57, 0, -56], "mean_distance_from_N_to_its_4_nearest_Al_Å": [1.943, 1.954, 1.964]}, "charge_-1": {"change_in_formation_energy_meV": [78, 0, -78], "mean_distance_from_N_to_its_4_nearest_Al_Å": [1.843, 1.851, 1.859]}, "(+1/0)_above_the_valence_band_eV": [1.242, 1.274, 1.308], "(0/-1)_above_the_valence_band_eV": [2.959, 2.937, 2.916]}, "biaxial_strain_on_(0 0 1)": {"strain_%": [-2.0, -1.0, 0.0, 1.0, 2.0], "stress_GPa": [-13.01, -6.29, 0.0, 5.88, 11.37], "volume_change_per_unit_strain": 1.52, "band_gap_eV": [8.594, 8.408, 8.17, 7.843, 7.519], "rise_of_the_valence_top_beyond_its_mean_slope_meV": [222, 88, 0, -2, -6], "charge_+1": {"change_in_formation_energy_meV": [354, 156, 0, -74, -157], "the_same_at_the_conduction_band_meV": [778, 393, 0, -401, -808], "mean_distance_from_N_to_its_1_nearest_O_Å": [1.605, 1.606, 1.606, 1.605, 1.604]}, "charge_0": {"change_in_formation_energy_meV": [116, 60, 0, -62, -127], "mean_distance_from_N_to_its_4_nearest_Al_Å": [1.931, 1.942, 1.954, 1.965, 1.977]}, "charge_-1": {"change_in_formation_energy_meV": [122, 84, 0, -168, -331], "mean_distance_from_N_to_its_4_nearest_Al_Å": [1.834, 1.843, 1.851, 1.86, 1.868]}, "(+1/0)_above_the_valence_band_eV": [1.036, 1.178, 1.274, 1.286, 1.304], "(0/-1)_above_the_valence_band_eV": [2.944, 2.961, 2.937, 2.832, 2.734]}, "uniaxial_stress_along_[1 0 0]_unless_another_is_named": {"strain_%": [-1.0, 0.0, 1.0], "stress_GPa": [-4.3, 0.0, 4.23], "volume_change_per_unit_strain": 0.53, "band_gap_eV": [8.242, 8.17, 8.053], "rise_of_the_valence_top_beyond_its_mean_slope_meV": [40, 0, 0], "charge_+1": {"direction": ["[1 0 0]", null, "[0 1 0]"], "change_in_formation_energy_meV": [42, 0, -48], "the_same_at_the_conduction_band_meV": [114, 0, -165], "mean_distance_from_N_to_its_1_nearest_O_Å": [1.604, 1.606, 1.604]}, "charge_0": {"direction": ["[1 0 0]", null, "[0 1 0]"], "change_in_formation_energy_meV": [10, 0, -43], "mean_distance_from_N_to_its_4_nearest_Al_Å": [1.95, 1.954, 1.959]}, "charge_-1": {"direction": ["[0 1 0]", null, "[1 0 0]"], "change_in_formation_energy_meV": [9, 0, -66], "mean_distance_from_N_to_its_4_nearest_Al_Å": [1.848, 1.851, 1.854]}, "(+1/0)_above_the_valence_band_eV": [1.242, 1.274, 1.279], "(0/-1)_above_the_valence_band_eV": [2.937, 2.937, 2.915]}}, "run_times": ["HSE06 relaxation and search for lower states of the perfect supercell, in the DFT code (190 atoms): 35 s on one H200.", "HSE06 relaxation and search for lower states, in the DFT code, 3 runs (190 atoms): 1,546 to 3,081 s each on 8 vCPUs (AMD EPYC 9755).", "HSE06 relaxations and searches for lower states under strain of the perfect supercell, in the DFT code (190 atoms): 43 s on one H100.", "HSE06 relaxations and searches for lower states under strain of the perfect supercell, in the DFT code, 3 runs (190 atoms): 38 to 74 s each on one H200.", "HSE06 relaxations and searches for lower states under strain, in the DFT code, 3 runs (190 atoms): 8,635 to 9,715 s each on 8 vCPUs (Intel Xeon).", "DD-r²SCAN relaxation and search for lower states of the perfect supercell, in the DFT code (190 atoms): 36 s on one H200.", "DD-r²SCAN relaxation and search for lower states, in the DFT code, 3 runs (190 atoms): 1,018 to 2,130 s each on 16 vCPUs (AMD EPYC, AMD EPYC 9755, Intel Xeon).", "r²SCAN relaxation and search for lower states of the perfect supercell, in the DFT code (190 atoms): 118 s on 8 vCPUs (AMD EPYC).", "r²SCAN relaxation and search for lower states, in the DFT code, 3 runs (190 atoms): 105 to 167 s each on 8 vCPUs (Intel Xeon).", "r²SCAN relaxation and search for lower states of the perfect supercell, in the DFT code (380 atoms): 206 s on 16 vCPUs (AMD EPYC).", "r²SCAN relaxation and search for lower states, in the DFT code, 3 runs (380 atoms): 292 to 726 s each on 16 vCPUs (AMD EPYC, Intel Xeon, Intel Xeon 6975P-C)."]}